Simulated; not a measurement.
{"formula": "Pa2NiC2", "space_group": "I4/mmm", "property": "orbital make-up of the electronic states", "method": {"name": "r²SCAN, with Löwdin's projections of the states", "program": "our DFT code", "known_error": "In our tests on 61 crystals, our DFT code and VASP agreed within 0.05 eV on a centre and 1 point on a share nine times in ten, but another choice of orbitals often changes a share by 10 to 60% of itself, and typically moves a centre by 0.1 eV, or by 0.3 for an early metal's d and 0.7 for a metal's p."}, "notes": ["Our DFT code projects the states on free atoms' orbitals, made orthogonal by Löwdin's method, and our own script averages over energy, so counts and shares are approximate.", "A shell's centre is the mean energy of the middle 80% of its filled states, over all its element's atoms, and its marks are the means around their 10% and 90% points. Its count includes its share of the bonds, so a formally empty shell has one too.", "Energies are from the Fermi level, and states are counted down to −12 eV, or −17 for Pa 6d and C 2p. A shell may have gaps between its marks, so its centre is a mean and needn't be a level. Weight in a distant band can pull a mark far out, and the centre too.", "In reality the 5f states of Pa are much changed by spin–orbit coupling and by correlation, which are left out, so their figures are only a rough guide.", "Densities of states are of both spins, and are converged to about 5%, except beside narrow peaks and in dips. Those at the Fermi level are averaged over about 0.1 eV, so beside a steep edge they take in its tail.", "The rest of the states lies in shells that aren't named, such as most elements' outer s, or in no orbital, as between the atoms. Most metals' empty p shells aren't projected on, so their neighbours' counts and shares take in part of that weight.", "The d shell of Pa is wide enough to take in part of the neighbours' states, so its weight in the filled states and at the Fermi level can be too high.", "The remaining notes are on the crystal's structure and ground state.", "Few compounds of Pa have been made, so a missing competing phase is likelier than usual.", "DFT can miss strong correlation in the 5f bands of protactinium, so the real states at the Fermi level may be quite different."], "structure": {"cell": {"a": 3.588, "c": 11.923}, "sites": [["Pa", "4e", 0, 0, 0.3554], ["Ni", "2a", 0, 0, 0], ["C", "4e", 0, 0, 0.1621]], "relaxed_in": "r²SCAN", "starting_structure": "a guess, made by putting other elements into another crystal's structure, and relaxing or resizing it with learned potentials"}, "values": {"filled_shells": {"Pa 6d": {"electrons_per_atom": 2.8, "centre_eV": null, "lower_mark_eV": null, "upper_mark_eV": -0.9}, "Pa 5f": {"electrons_per_atom": 1.5, "centre_eV": -1.75, "lower_mark_eV": -4.9, "upper_mark_eV": -0.2}, "Ni 3d": {"electrons_per_atom": 8.7, "centre_eV": -2.36, "lower_mark_eV": -3.9, "upper_mark_eV": -1.2}, "C 2p": {"electrons_per_atom": 3.0, "centre_eV": -2.97, "lower_mark_eV": -4.7, "upper_mark_eV": -1.2}}, "states_at_the_fermi_level_per_eV_per_atom": 0.46, "mean_states_per_eV_per_atom_in_ranges_from_the_fermi_level": {"−1.5 to 0 eV": 0.66, "−0.3 to 0 eV": 0.58, "0 to 0.3 eV": 0.34, "0 to 1.5 eV": 2.12}, "shares_at_the_fermi_level_percent": {"Pa 5f": 58, "Pa 6d": 22, "Ni 3d": 10, "C 2p": 4, "the rest": 7}, "states_at_the_fermi_level_per_eV_per_atom_of_its_element": {"Pa 6d": 0.25, "Pa 5f": 0.66, "Ni 3d": 0.22, "C 2p": 0.047}}, "ground_state": {"method": "r²SCAN", "program": "our DFT code", "energy_above_hull_meV_per_atom": 0, "magnetic_order": "none"}, "notes_on_the_results": {"notes": ["Part of Pa 6d lies far down, among the s bands, which pull its lower mark down to −9.4 eV, and can pull its centre too, which comes out at −3.51 eV, so neither is given as a value.", "Within 1.5 eV of the Fermi level the density of states, per eV and atom and averaged over about 0.1 eV, is highest (3.75) at +0.95 eV. Within 1.5 eV of the Fermi level it is lowest (0.32) at +0.20 eV."]}, "run_times": {"this_property": ["Our DFT code, r²SCAN single point with density of states (5 atoms, 10×10×10 k-mesh, 19×19×19 k-mesh for the density of states): 19 s on 16 vCPUs (Intel Xeon)."]}}